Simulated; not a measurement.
{"series": "The ideal strength of fluorite-type crystals in biaxial tension in (1 1 0)", "what_changes": "the crystal", "about": "These values are gathered from the members' own records, and the series may have further members that aren't given here. A pair of members is compared in the methods that have both. The methods disagree on it if two put it in opposite orders, each by more than any stated margin, and it's otherwise too close to tell if one is within that margin. Signs are counted likewise. A percentage is null where the mean size is within the margin. Agreement between methods doesn't show that they're right.", "quantities": [{"quantity": "the peak stress, in GPa", "methods_and_checks": ["The ideal strength is the first peak of the true stress against the engineering strain, along a path that keeps the cell's periodicity and the symmetry that the load leaves. It is an upper bound for a crystal with no defects, and real ones usually fail far below it. Each functional followed its own path in VASP 6.6.1 (a patched build). Values of this sort haven't been checked against measurements."], "members": [{"member": "fluorite-type CoSi2", "note": "In r²SCAN the path becomes unstable at about 4.2% strain and 9.64 GPa, which is 42% of its highest stress, by a soft phonon at q = (0.5, 0.5, -0.5). Beyond that the crystal would leave this path. It may fail there, or turn into a less symmetric form that carries more, which wasn't followed.", "r2SCAN": 22.9, "PBEsol": 18.5, "RPBE": 17.1}, {"member": "fluorite-type PtAl2", "note": "In r²SCAN the path becomes unstable at about 3.6% strain and 4.8 GPa, which is 88% of its highest stress, by a soft phonon at q = (0.5, 0.5, -0.5). Beyond that the crystal would leave this path. It may fail there, or turn into a less symmetric form that carries more, which wasn't followed.", "r2SCAN": 5.46, "PBEsol": 4.92, "RPBE": 4.7}], "agreement": {"margin": 0.2, "all methods": {"on_each_member's_sign": {"agree": 2, "disagree": 0}, "on_each_pair's_order": {"agree": 1, "disagree": 0}}, "PBEsol against r2SCAN": {"on_each_member's_sign": {"agree": 2, "disagree": 0}, "on_each_pair's_order": {"agree": 1, "disagree": 0}, "mean_difference": -2.47, "mean_absolute_difference_as_percent_of_the_mean_size": 17.4, "mean_absolute_difference_in_changes_between_members_as_percent_of_their_mean_size": 22.1}, "RPBE against r2SCAN": {"on_each_member's_sign": {"agree": 2, "disagree": 0}, "on_each_pair's_order": {"agree": 1, "disagree": 0}, "mean_difference": -3.28, "mean_absolute_difference_as_percent_of_the_mean_size": 23.1, "mean_absolute_difference_in_changes_between_members_as_percent_of_their_mean_size": 28.9}}}, {"quantity": "the strain at the peak, in per cent", "methods_and_checks": ["The ideal strength is the first peak of the true stress against the engineering strain, along a path that keeps the cell's periodicity and the symmetry that the load leaves. It is an upper bound for a crystal with no defects, and real ones usually fail far below it. Each functional followed its own path in VASP 6.6.1 (a patched build). Values of this sort haven't been checked against measurements."], "members": [{"member": "fluorite-type CoSi2", "note": "In r²SCAN the path becomes unstable at about 4.2% strain and 9.64 GPa, which is 42% of its highest stress, by a soft phonon at q = (0.5, 0.5, -0.5). Beyond that the crystal would leave this path. It may fail there, or turn into a less symmetric form that carries more, which wasn't followed.", "r2SCAN": 13.8, "PBEsol": 12.0, "RPBE": 12.5}, {"member": "fluorite-type PtAl2", "note": "In r²SCAN the path becomes unstable at about 3.6% strain and 4.8 GPa, which is 88% of its highest stress, by a soft phonon at q = (0.5, 0.5, -0.5). Beyond that the crystal would leave this path. It may fail there, or turn into a less symmetric form that carries more, which wasn't followed.", "r2SCAN": 5.0, "PBEsol": 4.5, "RPBE": 4.9}], "agreement": {"margin": 2.0, "all methods": {"on_each_member's_sign": {"agree": 2, "disagree": 0}, "on_each_pair's_order": {"agree": 1, "disagree": 0}}, "PBEsol against r2SCAN": {"on_each_member's_sign": {"agree": 2, "disagree": 0}, "on_each_pair's_order": {"agree": 1, "disagree": 0}, "mean_difference": -1.15, "mean_absolute_difference_as_percent_of_the_mean_size": 12.2, "mean_absolute_difference_in_changes_between_members_as_percent_of_their_mean_size": 14.8}, "RPBE against r2SCAN": {"on_each_member's_sign": {"agree": 2, "disagree": 0}, "on_each_pair's_order": {"agree": 1, "disagree": 0}, "mean_difference": -0.7, "mean_absolute_difference_as_percent_of_the_mean_size": 7.4, "mean_absolute_difference_in_changes_between_members_as_percent_of_their_mean_size": 13.6}}}]}